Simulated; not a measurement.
{"reaction": "YCl3 + SiCl2 → Y(SiCl3)Cl2", "what": "Insertion in the gas: SiCl2 inserts into the Y–Cl bond.", "about": "One reaction of two uncharged molecules in the gas. The first is a precursor for atomic layer or chemical vapour deposition, a fragment of one or the product of its earlier exchanges, and the other a co-reactant, etchant, by-product or radical that it may meet. Such reactions run where doses overlap, and are only analogues of those on a surface. The reaction was listed by rule, so the same pair may react faster in another way, and its molecules may never have been made. Each is taken as a monomer, though some, such as BH3 and many of Al's, dimerise. Formulas show which atoms are joined, and no multiple bonds.", "method": {"program": "PySCF 2.15.1, in Gaussian basis sets with density fitting. Elements beyond Kr have scalar-relativistic core potentials, and lighter ones no relativity.", "search": "The learned potential OrbMol-v2 searched each molecule's shapes, conformers and spins. It sought the path from random guesses with the bonds half made, and by drawing the free molecules together, and followed each saddle down on both sides. Isomers of one complex are taken to interconvert freely.", "structures": "The lowest few forms of each molecule and the lowest path's saddles were relaxed in ωB97X-D3(BJ), in def2-TZVP with def2-SVP on C and H. So were that path's intermediates, and the reactants' complex and the deepest one where the potential binds them by over 34 kJ/mol, in one whole spin. That functional also gave the harmonic vibrations (by finite differences), the dipoles, the Mayer bond orders and the Hirshfeld charges, whose free atoms are spherical, spin-restricted Hartree–Fock ones.", "energies": "Single points on those structures in def2-TZVPD, with no counterpoise correction. ωB97M-V is the main method, and each molecule has the spin that is lowest in it. Open shells are unrestricted, and so is a singlet saddle, pair's complex or molecule with a partly filled d shell, where ωB97X-D3(BJ) finds that lower. Those states were tested for stability only in that functional, from which the others start. The d⁰ molecules of Cr, Ru and Os were tested too, unless a doubt says otherwise, but are taken as open shells only where all four functionals prefer that by 8 kJ/mol or more, since exact exchange favours it. Other singlet molecules are restricted and untested. r²SCAN has no exact exchange, and usually puts barriers too low. Spin–orbit coupling is left out, but for the levels of free O, OH and halogen atoms, which are from separate first-order PBE0 runs in our DFT code.", "CCSD(T)": "On restricted Hartree–Fock orbitals with a frozen core, in def2-TZVPP, plus MP2's change on going to def2-QZVPP. It isn't extrapolated to a complete basis. Transition metals' outer s and p shells, and the d shells of Ga to Br and In to I, are correlated in these valence bases with no counterpoise correction, which overbinds their saddles and complexes (by up to 26 kJ/mol, or 39%, in a few tests in MP2).", "thermal_terms": "Ideal gases at 1 bar, of rigid rotors with unscaled harmonic vibrations, each in one conformer. The entropy of modes under about 100 cm⁻¹ is damped by Grimme's formula. All the methods share these terms.", "rates": "Transition-state theory from the free reactants over each saddle, with Eckart's tunnelling. That is in series with their meeting, as hard spheres 5 Å across, and with the products' parting, by detailed balance with such a meeting (or for a single product, with its falling apart at kT/h). They're forward rates, in the limit of high pressure, with any complex in a steady state. An error of 10 kJ/mol changes one eightfold at 300 °C. The shared entropies' error can be tenfold too, and isn't in the spread."}, "known_errors": ["Against measurements on small molecules, ωB97M-V missed three of our five marks. Its reaction enthalpies are off by 7 kJ/mol on average (8%) in 27 cases with no transition metal, which passed, and by 20 (24%) in 14 with one, which missed. Its 16 rates of abstraction are off threefold on average, which passed. Its 12 other rates are off twentyfold, and their changes between like cases by 106%, which missed. The worst are its only two of transition metals: Ti(NMe2)4 with NH3 is ten million times too slow, for no known reason, and Fe(CO)4 with H2, which changes spin, 20,000 times too fast. Its 20 activation energies are off by 7 kJ/mol (42%), which missed. In that order CCSD(T), which lacks that Ti case, is off by 6%, 16%, elevenfold, eightfold and 21%. Four more cases have no calculated rate. Nearly all the rates are of silanes and germanes, and none is of Mo, W, Ru, Rh or Ir, nor of an exchange between centres, a silylation, an addition to an oxo or a transfer of O.", "In 47 random cases with a rate, most of them small, a separate search from other random starts gave one over ten times higher in 1 (2%), by 300,000 times, and over ten times lower in 2.", "DFT refines only the potential's lowest saddle for a stage, unless that fails. "], "molecules": {"YCl3": {"spin": "singlet", "reacting_bonds": ["Y–Cl 2.43 Å, order 1.02"], "charges_e": ["Y +0.87"], "dipole_D": 0.06, "symmetry_number": 6}, "SiCl2": {"spin": "singlet", "dipole_D": 0.89, "symmetry_number": 2}, "Y(SiCl3)Cl2": {"spin": "singlet", "reacting_bonds": ["Y–Si 2.80 Å, order 0.58", "Si–Cl 2.34 Å, order 0.66"], "charges_e": ["Y +0.68", "Si +0.18"], "dipole_D": 1.1, "symmetry_number": 1}}, "the_parted_bond_in_the_product": "Y–Cl 2.61 Å, order 0.56", "reaction_enthalpy_at_298_K_kJ_mol": {"ωB97M-V": -76.5, "PW6B95-D3(BJ)": -86.4, "PBE0-D3(BJ)": -96.4, "r²SCAN-D4": -94.7, "CCSD(T)": -83.0, "range": "19.9 kJ/mol, 23% of their mean size", "signs": "agree"}, "of_which_zero_point_kJ_mol": 4.9, "reaction_entropy_at_298_K_J_mol_K": -161.0, "ωB97M-V_reaction_free_energy_at_1_bar_kJ_mol": {"100 °C": -15.6, "200 °C": 1.5, "300 °C": 18.5, "400 °C": 35.5}, "paths": [{"whole_spin": "singlet", "tries": 64, "path": "The lowest found. A lower one may exist.", "stages": [{"no_barrier": "On the potential the free reactants can fall together into the product with no barrier. ωB97X-D3(BJ) single points at 23 places on that approach, from +1 to -118 kJ/mol over those molecules in their lowest spins, show none over 4 kJ/mol, though one between two of them wouldn't show, and that functional and basis tend to bind more than ωB97M-V does."}]}], "rates": {"no_saddle": "The methods enter only by the reaction's free energy, so their agreement says nothing of the rate's error.", "°C": [100, 200, 300, 400], "log10_rate_constant_cm3_per_molecule_and_s": {"ωB97M-V": [-9.6, -9.5, -9.5, -9.5], "PW6B95-D3(BJ)": [-9.6, -9.5, -9.5, -9.4], "PBE0-D3(BJ)": [-9.6, -9.5, -9.5, -9.4], "r²SCAN-D4": [-9.6, -9.5, -9.5, -9.4], "CCSD(T)": [-9.6, -9.5, -9.5, -9.5], "range": [0.0, 0.0, 0.0, 0.1]}, "ωB97M-V_log10_chance_per_collision": [0.0, 0.0, 0.0, -0.1], "ωB97M-V_limited_at_300_°C_by": "the reactants' meeting, so this is only a ceiling, and the need to line up can make the real rate far lower"}, "doubts": ["A single product has to lose its energy in collisions, so at a reactor's low pressure the rate can be far lower, or the product may fall apart in another way."], "notes_on_the_results": {"doubts": ["In the product the parted bond is only 0.18 Å longer than it was, so some of it remains, as a bridge or as in a σ complex."]}, "run_times": ["search over shapes, conformers and spins, with the learned potential OrbMol-v2, 3 runs (3 to 7 atoms): 10 to 30 s each on 4 vCPUs (AMD EPYC).", "ωB97X-D3(BJ) relaxations and vibrations, and single points in four functionals, in PySCF, 3 runs (4 to 7 atoms): 78 to 558 s each on 8 vCPUs (AMD EPYC, Intel Xeon).", "ωB97X-D3(BJ) relaxations and vibrations, and single points in four functionals, in PySCF (3 atoms): 74 s on 4 vCPUs (AMD EPYC).", "search for a reaction's path, with the learned potential OrbMol-v2 (7 atoms): 67 s on 16 vCPUs (Intel Xeon).", "ωB97X-D3(BJ) single points along a path, in PySCF (7 atoms): 289 s on 8 vCPUs (Intel Xeon).", "ωB97X-D3(BJ) relaxation of a complex, its vibrations, and single points in four functionals, in PySCF (7 atoms): 517 s on 8 vCPUs (AMD EPYC).", "CCSD(T) in a triple-zeta basis, and MP2 in that and a quadruple-zeta one, in PySCF (4 atoms): 117 s on 8 vCPUs (AMD EPYC).", "CCSD(T) in a triple-zeta basis, and MP2 in that and a quadruple-zeta one, in PySCF (3 atoms): 32 s on 4 vCPUs (AMD EPYC).", "CCSD(T) in a triple-zeta basis, and MP2 in that and a quadruple-zeta one, in PySCF (7 atoms): 721 s on 16 vCPUs (AMD EPYC)."]}